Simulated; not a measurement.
{"material": "Pmc2₁ AlInN₂(100) [wurtzite (11-20)] on P6₃/mmc MoSe₂(0001)", "family": "junctions of semiconductors and insulators", "design": {"substrate": "MoSe2", "film": "AlInN2", "fit": 1}, "method": "One abrupt interface between two stoichiometric slabs in vacuum, at 0 K, with the film strained to the substrate. Indices are on the axes of each space group's standard setting. Each crystal was relaxed beforehand in r²SCAN+rVV10 in VASP. The learned potential PET-MAD ranked its faces and endings, and with D3 chose the arrangement, and but for magnetic metals and some other magnets set the film's thinning and inner displacements and each slab's far face, which DFT holds as they are. r²SCAN+rVV10 in our DFT code (PAW, 480 eV, dipole correction) relaxed up to 6 Å on each side of the interface, and the same atoms of each slab alone, for up to three pairs of endings. The values are those of the pair with the highest work of separation less the cost of its two cuts, which is the potential's less what the bare slabs gain in DFT. Band edges are those of the unstrained bulk crystals in HSE06, plus any spin–orbit shift from r²SCAN in VASP, lined up by the atoms' potentials in each slab's middle, and followed to the interface along any field there.", "check_against_measurements": {"summary": "The valence offsets were compared with published measurements on 103 pairs, whatever face was measured, and the conduction offsets on 40, many of them derived from measured gaps. They were 0.91 and 0.93 eV off (root mean square). Half of the valence offsets were within 0.38 eV, but 19 missed by over 1 eV, and the worst by 3.9 eV. Sorted afterwards, those with a face that is said to be made neutral by a partly filled plane, or with a warning of a field, did no better than predicting no change, and those with a gap of over 6 eV were about 1.2 eV off. The work and the dipole are unchecked. About a fifth of the library was added after this comparison: most of its magnets, ordered alloys and semimetals, every crystal of over 24 atoms, and those with Pr, Nd or a noble gas.", "properties": {"valence offset": {"bar": "missed, with a mean error in a change of 0.92 eV, against a bar of 0.35 and 1.76 for predicting no change", "least_change_taken_as_resolved": "0.95 eV"}, "conduction offset": {"bar": "missed, with a mean error in a change of 0.70 eV, against a bar of 0.35 and 1.42 for predicting no change", "least_change_taken_as_resolved": "0.95 eV"}}}, "warnings": ["Under this face, AlInN₂'s ordered cell has planes with unlike shares of In and Al, where a random alloy's are alike. So its bare levels and the values belong to this ordering and ending, and needn't be the alloy's.", "AlInN₂ is a small ordered cell, which stands for a crystal whose mixed atoms are usually disordered. Its gap and band edges may differ from a random one's by a few tenths of an eV.", "Nothing tests how far the two crystals would react in time, or whether this interface could be grown. Other faces, endings or oxygen contents can give very different values."], "substrate": {"formula": "MoSe2", "space_group": "P6_3/mmc", "lattice_lengths_A": [3.31, 3.31, 13.126], "face": "(0001)", "cells_in_the_ending": 1, "outer_planes_before_relaxing": "Se, Mo at 1.7 Å", "on_the_relaxed_bare_face": "each element's outermost atom lies at a depth of 0.0 Å for Se and 1.7 Å for Mo", "hse06_gap_eV": 1.4, "r2scan_rvv10_gap_without_spin_orbit_coupling_eV": 1.0, "spin_orbit_coupling_included": true, "bare_ionisation_energy_eV": 5.4, "bare_electron_affinity_eV": 4.0}, "film": {"formula": "AlInN2", "space_group": "Pmc2_1", "lattice_lengths_A": [3.288, 5.762, 5.368], "face": "(100)", "cells_in_the_ending": 1, "outer_planes_before_relaxing": "In₂N₂, Al₂N₂ at 1.6 Å", "on_the_relaxed_bare_face": "each element's outermost atom lies at a depth of 0.0 Å for N, 0.0 Å for In and 1.5 Å for Al", "note": "The lattice lengths are the unstrained crystal's, and the bare levels the strained film's.", "hse06_gap_eV": 2.51, "r2scan_rvv10_gap_without_spin_orbit_coupling_eV": 1.75, "spin_orbit_coupling_included": true, "bare_ionisation_energy_eV": 5.83, "bare_electron_affinity_eV": 3.32}, "fit": "3 cells of AlInN₂(100) on 10 of MoSe₂(0001), with [010] along [1-100], in 94.9 Å² and 264 atoms; the film is strained by +2.8% and −0.5% in the plane and −0.4% along its normal", "values": {"valence_offset_eV": -0.26, "conduction_offset_eV": 0.85, "work_of_separation_J_per_m2": 0.46, "shortest_distance_across_A": 2.99, "interface_dipole_eV": 0.17, "alignment": "straddling (type I), with the lower conduction edge in MoSe₂ and the higher valence edge in MoSe₂"}, "standard_errors": {}, "definitions": {"valence_offset_eV": "The film's valence edge less the substrate's.", "conduction_offset_eV": "The film's conduction edge less the substrate's.", "work_of_separation_J_per_m2": "The energy to part the interface into two relaxed slabs, with the film still strained.", "shortest_distance_across_A": "The shortest distance between an atom of the substrate and one of the film.", "interface_dipole_eV": "How far joining raises the film's levels against the substrate's, from where a common vacuum level puts them."}, "search": ["the learned potential PET-MAD, with D3's dispersion, relaxed 32 placings of 2 pairs of endings, and has a work of separation of 0.50 J/m² for this one", "MoSe₂ ends, before relaxing and in one cell of its face, in Se, Mo at 1.7 Å", "AlInN₂ ends, before relaxing and in one cell of its face, in In₂N₂, Al₂N₂ at 1.6 Å", "AlInN₂'s indices are on its ordered cell's axes, and its (100) is the (11-20) face of its parent wurtzite"], "other_endings": ["in the same DFT with AlInN₂ ending in Al₂N₂, In₂N₂ at 1.6 Å, which ranks 0.10 J/m² behind: valence offset −1.06 eV, conduction offset +0.05 eV, dipole +0.32 eV and work of separation 0.37 J/m², with a bare ionisation energy of 6.78 eV for AlInN₂ and N–Se nearest across (its joined cell's furthest atom, of Al, moved 0.36 Å)"], "bonding": "shortest distance across 2.99 Å (In–Se, the film's atom first); contacts within 1.17 times their covalent radii and 0.7 Å of both atoms' shortest: In–Se 2.1 per nm² at 2.99–3.04 Å", "structure": {"cell_A": [[0.0, 5.733, 0.0], [-16.55, 0.0, 0.0], [0.0, 0.0, 57.6]], "symbols": "Se Mo Se Se Mo Se Se Mo Se Se Mo Se Se Mo Se Se Mo Se Se Mo Se Se Mo Se Se Mo Se Se Mo Se Se Mo Se Se Mo Se Se Mo Se Se Mo Se Se Mo Se Se Mo Se Se Mo Se Se Mo Se Se Mo Se Se Mo Se Se Mo Se Se Mo Se Se Mo Se Se Mo Se Se Mo Se Se Mo Se Se Mo Se Se Mo Se Se Mo Se Se Mo Se Se Mo Se Se Mo Se Se Mo Se Se Mo Se Se Mo Se Se Mo Se Se Mo Se Se Mo Se Se Mo Se Se Mo Se Al Al N N In In N N Al Al N N In In N N Al Al N N In In N N Al Al N N In In N N Al Al N N In In N N Al Al N N In In N N Al Al N N In In N N Al Al N N In In N N Al Al N N In In N N Al Al N N In In N N Al Al N N In In N N Al Al N N In In N N Al Al N N In In N N Al Al N N In In N N Al Al N N In In N N Al Al N N In In N N Al Al N N In In N N Al Al N N In In N N", "substrate_atoms": 120, "positions_from_the_learned_potential_A": [[-11.58, 0.96, 6.85], [-13.24, 1.91, 8.5], [-11.58, 0.95, 10.15], [-13.24, 1.91, 13.44], [-11.58, 0.96, 15.1], [-13.24, 1.91, 16.76], [-11.58, 0.96, 20.0], [-13.24, 1.91, 21.66], [-11.58, 0.96, 23.32], [-13.21, 1.93, 26.55], [-11.59, 0.98, 28.24], [-13.26, 1.93, 29.87], [-13.24, 3.82, 6.85], [-14.89, 4.78, 8.5], [-13.24, 3.82, 10.15], [-14.89, 4.78, 13.44], [-13.24, 3.82, 15.1], [-14.89, 4.78, 16.76], [-13.24, 3.82, 20.0], [-14.89, 4.78, 21.66], [-13.24, 3.82, 23.32], [-14.88, 4.79, 26.53], [-13.23, 3.84, 28.21], [-14.89, 4.81, 29.82], [-8.27, 0.96, 6.85], [-9.93, 1.91, 8.5], [-8.27, 0.95, 10.15], [-9.93, 1.91, 13.44], [-8.27, 0.96, 15.1], [-9.93, 1.91, 16.76], [-8.27, 0.96, 20.0], [-9.93, 1.91, 21.66], [-8.27, 0.96, 23.32], [-9.93, 1.94, 26.59], [-8.26, 0.98, 28.21], [-9.91, 1.92, 29.88], [-9.93, 3.82, 6.85], [-11.58, 4.78, 8.5], [-9.93, 3.82, 10.15], [-11.58, 4.78, 13.44], [-9.93, 3.82, 15.1], [-11.58, 4.78, 16.76], [-9.93, 3.82, 20.0], [-11.58, 4.78, 21.66], [-9.93, 3.82, 23.32], [-11.56, 4.81, 26.59], [-9.92, 3.85, 28.26], [-11.61, 4.8, 29.89], [-4.96, 0.96, 6.85], [-6.62, 1.91, 8.5], [-4.96, 0.95, 10.15], [-6.62, 1.91, 13.44], [-4.96, 0.96, 15.1], [-6.62, 1.91, 16.76], [-4.96, 0.96, 20.0], [-6.62, 1.91, 21.66], [-4.96, 0.96, 23.32], [-6.61, 1.92, 26.54], [-4.96, 0.97, 28.21], [-6.6, 1.93, 29.85], [-6.62, 3.82, 6.85], [-8.27, 4.78, 8.5], [-6.62, 3.82, 10.15], [-8.27, 4.78, 13.44], [-6.62, 3.82, 15.1], [-8.27, 4.78, 16.76], [-6.62, 3.82, 20.0], [-8.27, 4.78, 21.66], [-6.62, 3.82, 23.32], [-8.28, 4.79, 26.57], [-6.6, 3.83, 28.19], [-8.22, 4.8, 29.85], [-1.65, 0.96, 6.85], [-3.31, 1.91, 8.5], [-1.65, 0.95, 10.15], [-3.31, 1.91, 13.44], [-1.66, 0.96, 15.1], [-3.31, 1.91, 16.76], [-1.66, 0.96, 20.0], [-3.31, 1.91, 21.66], [-1.66, 0.96, 23.32], [-3.3, 1.94, 26.58], [-1.65, 0.99, 28.23], [-3.32, 1.93, 29.89], [-3.31, 3.82, 6.85], [-4.96, 4.78, 8.5], [-3.31, 3.82, 10.15], [-4.96, 4.78, 13.44], [-3.31, 3.82, 15.1], [-4.96, 4.78, 16.76], [-3.31, 3.82, 20.0], [-4.96, 4.78, 21.66], [-3.31, 3.82, 23.32], [-4.94, 4.79, 26.56], [-3.31, 3.84, 28.25], [-4.98, 4.8, 29.87], [-14.89, 0.96, 6.85], [-16.55, 1.91, 8.5], [-14.89, 0.95, 10.15], [0.0, 1.91, 13.44], [-14.89, 0.96, 15.1], [0.0, 1.91, 16.76], [-14.89, 0.96, 20.0], [0.0, 1.91, 21.66], [-14.89, 0.96, 23.32], [-0.01, 1.93, 26.54], [-14.88, 0.98, 28.17], [-16.5, 1.93, 29.84], [-16.55, 3.82, 6.85], [-1.65, 4.78, 8.5], [-16.55, 3.82, 10.15], [-1.66, 4.78, 13.44], [0.0, 3.82, 15.1], [-1.66, 4.78, 16.76], [0.0, 3.82, 20.0], [-1.66, 4.78, 21.66], [0.0, 3.82, 23.32], [-1.66, 4.81, 26.58], [-16.53, 3.84, 28.2], [-1.63, 4.8, 29.85], [-7.31, 1.44, 50.45], [-4.55, 0.03, 50.46], [-9.07, 1.49, 50.75], [-6.31, 5.71, 50.75], [-4.46, 2.62, 49.2], [-7.22, 4.57, 49.2], [-6.66, 2.52, 49.08], [-9.42, 4.68, 49.08], [-7.25, 1.64, 47.45], [-4.49, 5.56, 47.45], [-9.16, 1.53, 47.49], [-6.4, 5.67, 47.5], [-4.49, 2.59, 45.85], [-7.25, 4.61, 45.84], [-6.7, 2.51, 45.85], [-9.46, 4.69, 45.84], [-7.25, 1.65, 44.21], [-4.49, 5.55, 44.21], [-9.17, 1.5, 44.21], [-6.41, 5.7, 44.21], [-4.49, 2.59, 42.57], [-7.25, 4.61, 42.57], [-6.7, 2.51, 42.57], [-9.46, 4.69, 42.57], [-7.25, 1.65, 40.93], [-4.49, 5.55, 40.93], [-9.17, 1.5, 40.93], [-6.41, 5.7, 40.93], [-4.49, 2.59, 39.3], [-7.25, 4.61, 39.3], [-6.7, 2.51, 39.3], [-9.46, 4.69, 39.3], [-7.25, 1.65, 37.66], [-4.49, 5.55, 37.66], [-9.17, 1.5, 37.66], [-6.41, 5.7, 37.66], [-4.49, 2.6, 36.02], [-7.24, 4.61, 36.02], [-6.7, 2.51, 36.06], [-9.45, 4.69, 36.05], [-7.21, 1.66, 34.39], [-4.46, 5.54, 34.37], [-9.13, 1.49, 34.35], [-6.37, 5.7, 34.36], [-4.53, 2.69, 32.83], [-7.34, 4.52, 32.85], [-6.6, 2.58, 32.9], [-9.41, 4.62, 32.87], [-12.82, 1.44, 50.45], [-10.06, 0.03, 50.46], [-14.58, 1.49, 50.75], [-11.83, 5.71, 50.75], [-9.98, 2.62, 49.2], [-12.73, 4.57, 49.2], [-12.18, 2.52, 49.08], [-14.94, 4.68, 49.08], [-12.76, 1.64, 47.45], [-10.0, 5.56, 47.45], [-14.68, 1.53, 47.49], [-11.92, 5.67, 47.5], [-10.01, 2.59, 45.85], [-12.77, 4.61, 45.84], [-12.22, 2.51, 45.85], [-14.97, 4.69, 45.84], [-12.77, 1.65, 44.21], [-10.01, 5.55, 44.21], [-14.68, 1.5, 44.21], [-11.92, 5.7, 44.21], [-10.01, 2.59, 42.57], [-12.77, 4.61, 42.57], [-12.22, 2.51, 42.57], [-14.97, 4.69, 42.57], [-12.77, 1.65, 40.93], [-10.01, 5.55, 40.93], [-14.68, 1.5, 40.93], [-11.92, 5.7, 40.93], [-10.01, 2.59, 39.3], [-12.77, 4.61, 39.3], [-12.22, 2.51, 39.3], [-14.97, 4.69, 39.3], [-12.77, 1.65, 37.66], [-10.01, 5.55, 37.66], [-14.68, 1.5, 37.66], [-11.92, 5.7, 37.66], [-10.0, 2.59, 36.01], [-12.76, 4.6, 36.02], [-12.21, 2.51, 36.05], [-14.97, 4.69, 36.06], [-12.73, 1.66, 34.39], [-9.98, 5.53, 34.38], [-14.65, 1.5, 34.37], [-11.89, 5.7, 34.36], [-10.06, 2.64, 32.8], [-12.8, 4.51, 32.84], [-12.12, 2.55, 32.88], [-14.87, 4.63, 32.9], [-1.79, 1.44, 50.45], [-15.58, 0.03, 50.46], [-3.55, 1.49, 50.75], [-0.79, 5.71, 50.75], [-15.49, 2.62, 49.2], [-1.7, 4.57, 49.2], [-1.14, 2.52, 49.08], [-3.9, 4.68, 49.08], [-1.73, 1.64, 47.45], [-15.52, 5.56, 47.45], [-3.65, 1.53, 47.49], [-0.89, 5.67, 47.5], [-15.52, 2.59, 45.85], [-1.73, 4.61, 45.84], [-1.18, 2.51, 45.85], [-3.94, 4.69, 45.84], [-1.74, 1.65, 44.21], [-15.53, 5.55, 44.21], [-3.65, 1.5, 44.21], [-0.89, 5.7, 44.21], [-15.52, 2.59, 42.57], [-1.73, 4.61, 42.57], [-1.18, 2.51, 42.57], [-3.94, 4.69, 42.57], [-1.74, 1.65, 40.93], [-15.53, 5.55, 40.93], [-3.65, 1.5, 40.93], [-0.89, 5.7, 40.93], [-15.52, 2.59, 39.3], [-1.73, 4.61, 39.3], [-1.18, 2.51, 39.3], [-3.94, 4.69, 39.3], [-1.74, 1.65, 37.66], [-15.53, 5.55, 37.66], [-3.65, 1.5, 37.66], [-0.89, 5.7, 37.66], [-15.52, 2.6, 36.02], [-1.73, 4.61, 36.01], [-1.18, 2.51, 36.06], [-3.94, 4.69, 36.05], [-1.7, 1.67, 34.39], [-15.49, 5.54, 34.4], [-3.61, 1.5, 34.36], [-0.85, 5.71, 34.36], [-15.6, 2.68, 32.86], [-1.78, 4.55, 32.81], [-1.11, 2.58, 32.89], [-3.84, 4.65, 32.86]], "relaxed_positions_A": [[-11.58, 0.96, 6.85], [-13.24, 1.91, 8.5], [-11.58, 0.95, 10.15], [-13.24, 1.91, 13.44], [-11.58, 0.96, 15.1], [-13.24, 1.91, 16.76], [-11.58, 0.96, 20.0], [-13.24, 1.91, 21.66], [-11.58, 0.96, 23.32], [-13.21, 1.93, 26.54], [-11.59, 0.98, 28.23], [-13.26, 1.93, 29.87], [-13.24, 3.82, 6.85], [-14.89, 4.78, 8.5], [-13.24, 3.82, 10.15], [-14.89, 4.78, 13.44], [-13.24, 3.82, 15.1], [-14.89, 4.78, 16.76], [-13.24, 3.82, 20.0], [-14.89, 4.78, 21.66], [-13.24, 3.82, 23.32], [-14.88, 4.79, 26.52], [-13.24, 3.84, 28.2], [-14.89, 4.81, 29.83], [-8.27, 0.96, 6.85], [-9.93, 1.91, 8.5], [-8.27, 0.95, 10.15], [-9.93, 1.91, 13.44], [-8.27, 0.96, 15.1], [-9.93, 1.91, 16.76], [-8.27, 0.96, 20.0], [-9.93, 1.91, 21.66], [-8.27, 0.96, 23.32], [-9.93, 1.94, 26.57], [-8.25, 0.97, 28.19], [-9.91, 1.92, 29.87], [-9.93, 3.82, 6.85], [-11.58, 4.78, 8.5], [-9.93, 3.82, 10.15], [-11.58, 4.78, 13.44], [-9.93, 3.82, 15.1], [-11.58, 4.78, 16.76], [-9.93, 3.82, 20.0], [-11.58, 4.78, 21.66], [-9.93, 3.82, 23.32], [-11.57, 4.8, 26.57], [-9.92, 3.85, 28.23], [-11.6, 4.8, 29.89], [-4.96, 0.96, 6.85], [-6.62, 1.91, 8.5], [-4.96, 0.95, 10.15], [-6.62, 1.91, 13.44], [-4.96, 0.96, 15.1], [-6.62, 1.91, 16.76], [-4.96, 0.96, 20.0], [-6.62, 1.91, 21.66], [-4.96, 0.96, 23.32], [-6.61, 1.92, 26.52], [-4.97, 0.97, 28.2], [-6.61, 1.92, 29.85], [-6.62, 3.82, 6.85], [-8.27, 4.78, 8.5], [-6.62, 3.82, 10.15], [-8.27, 4.78, 13.44], [-6.62, 3.82, 15.1], [-8.27, 4.78, 16.76], [-6.62, 3.82, 20.0], [-8.27, 4.78, 21.66], [-6.62, 3.82, 23.32], [-8.28, 4.79, 26.54], [-6.61, 3.83, 28.17], [-8.23, 4.8, 29.85], [-1.65, 0.96, 6.85], [-3.31, 1.91, 8.5], [-1.65, 0.95, 10.15], [-3.31, 1.91, 13.44], [-1.66, 0.96, 15.1], [-3.31, 1.91, 16.76], [-1.66, 0.96, 20.0], [-3.31, 1.91, 21.66], [-1.66, 0.96, 23.32], [-3.3, 1.94, 26.57], [-1.65, 0.99, 28.23], [-3.33, 1.93, 29.89], [-3.31, 3.82, 6.85], [-4.96, 4.78, 8.5], [-3.31, 3.82, 10.15], [-4.96, 4.78, 13.44], [-3.31, 3.82, 15.1], [-4.96, 4.78, 16.76], [-3.31, 3.82, 20.0], [-4.96, 4.78, 21.66], [-3.31, 3.82, 23.32], [-4.95, 4.79, 26.54], [-3.32, 3.85, 28.23], [-4.99, 4.8, 29.87], [-14.89, 0.96, 6.85], [-16.55, 1.91, 8.5], [-14.89, 0.95, 10.15], [0.0, 1.91, 13.44], [-14.89, 0.96, 15.1], [0.0, 1.91, 16.76], [-14.89, 0.96, 20.0], [0.0, 1.91, 21.66], [-14.89, 0.96, 23.32], [-0.01, 1.93, 26.53], [-14.88, 0.97, 28.16], [-16.51, 1.93, 29.85], [-16.55, 3.82, 6.85], [-1.65, 4.78, 8.5], [-16.55, 3.82, 10.15], [-1.66, 4.78, 13.44], [0.0, 3.82, 15.1], [-1.66, 4.78, 16.76], [0.0, 3.82, 20.0], [-1.66, 4.78, 21.66], [0.0, 3.82, 23.32], [-1.66, 4.81, 26.57], [-16.53, 3.84, 28.19], [-1.63, 4.8, 29.86], [-7.3, 1.44, 50.46], [-4.54, 0.03, 50.46], [-9.06, 1.49, 50.76], [-6.3, 5.71, 50.76], [-4.45, 2.62, 49.2], [-7.21, 4.57, 49.21], [-6.65, 2.52, 49.08], [-9.41, 4.68, 49.08], [-7.24, 1.64, 47.45], [-4.48, 5.56, 47.45], [-9.16, 1.52, 47.5], [-6.4, 5.67, 47.5], [-4.48, 2.59, 45.85], [-7.24, 4.61, 45.85], [-6.69, 2.51, 45.85], [-9.45, 4.69, 45.85], [-7.25, 1.65, 44.21], [-4.49, 5.55, 44.21], [-9.16, 1.5, 44.21], [-6.4, 5.7, 44.21], [-4.48, 2.59, 42.58], [-7.24, 4.61, 42.58], [-6.69, 2.51, 42.58], [-9.45, 4.69, 42.58], [-7.25, 1.65, 40.94], [-4.49, 5.55, 40.94], [-9.16, 1.5, 40.94], [-6.4, 5.7, 40.94], [-4.48, 2.59, 39.3], [-7.24, 4.61, 39.3], [-6.69, 2.51, 39.3], [-9.45, 4.69, 39.3], [-7.25, 1.65, 37.67], [-4.49, 5.55, 37.67], [-9.16, 1.5, 37.67], [-6.4, 5.7, 37.67], [-4.49, 2.59, 36.03], [-7.24, 4.61, 36.03], [-6.7, 2.51, 36.05], [-9.45, 4.68, 36.05], [-7.22, 1.66, 34.39], [-4.46, 5.54, 34.39], [-9.12, 1.49, 34.35], [-6.37, 5.71, 34.35], [-4.52, 2.67, 32.84], [-7.33, 4.53, 32.86], [-6.6, 2.58, 32.88], [-9.4, 4.62, 32.87], [-12.82, 1.44, 50.46], [-10.06, 0.03, 50.46], [-14.58, 1.49, 50.76], [-11.82, 5.71, 50.76], [-9.97, 2.62, 49.2], [-12.73, 4.57, 49.21], [-12.17, 2.52, 49.08], [-14.93, 4.68, 49.08], [-12.76, 1.64, 47.45], [-10.0, 5.56, 47.45], [-14.67, 1.52, 47.5], [-11.91, 5.67, 47.5], [-10.0, 2.59, 45.85], [-12.76, 4.61, 45.85], [-12.21, 2.51, 45.85], [-14.97, 4.69, 45.85], [-12.76, 1.65, 44.21], [-10.0, 5.55, 44.21], [-14.67, 1.5, 44.21], [-11.91, 5.7, 44.21], [-10.0, 2.59, 42.58], [-12.76, 4.61, 42.58], [-12.21, 2.51, 42.58], [-14.97, 4.69, 42.58], [-12.76, 1.65, 40.94], [-10.0, 5.55, 40.94], [-14.67, 1.5, 40.94], [-11.91, 5.7, 40.94], [-10.0, 2.59, 39.3], [-12.76, 4.61, 39.3], [-12.21, 2.51, 39.3], [-14.97, 4.69, 39.3], [-12.76, 1.65, 37.67], [-10.0, 5.55, 37.67], [-14.67, 1.5, 37.67], [-11.91, 5.7, 37.67], [-10.0, 2.59, 36.02], [-12.76, 4.61, 36.03], [-12.21, 2.51, 36.05], [-14.97, 4.68, 36.06], [-12.74, 1.66, 34.39], [-9.98, 5.53, 34.39], [-14.64, 1.49, 34.36], [-11.89, 5.7, 34.36], [-10.06, 2.64, 32.82], [-12.8, 4.52, 32.85], [-12.14, 2.55, 32.86], [-14.88, 4.62, 32.89], [-1.78, 1.44, 50.46], [-15.57, 0.03, 50.46], [-3.54, 1.49, 50.76], [-0.79, 5.71, 50.76], [-15.48, 2.62, 49.2], [-1.69, 4.57, 49.21], [-1.14, 2.52, 49.08], [-3.9, 4.68, 49.08], [-1.72, 1.64, 47.45], [-15.51, 5.56, 47.45], [-3.64, 1.52, 47.5], [-0.88, 5.67, 47.5], [-15.52, 2.59, 45.85], [-1.73, 4.61, 45.85], [-1.18, 2.51, 45.85], [-3.93, 4.69, 45.85], [-1.73, 1.65, 44.21], [-15.52, 5.55, 44.21], [-3.64, 1.5, 44.21], [-0.88, 5.7, 44.21], [-15.52, 2.59, 42.58], [-1.73, 4.61, 42.58], [-1.18, 2.51, 42.58], [-3.93, 4.69, 42.58], [-1.73, 1.65, 40.94], [-15.52, 5.55, 40.94], [-3.64, 1.5, 40.94], [-0.88, 5.7, 40.94], [-15.52, 2.59, 39.3], [-1.73, 4.61, 39.3], [-1.18, 2.51, 39.3], [-3.93, 4.69, 39.3], [-1.73, 1.65, 37.67], [-15.52, 5.55, 37.67], [-3.64, 1.5, 37.67], [-0.88, 5.7, 37.67], [-15.52, 2.59, 36.03], [-1.73, 4.61, 36.02], [-1.18, 2.51, 36.05], [-3.94, 4.69, 36.05], [-1.7, 1.66, 34.39], [-15.49, 5.54, 34.4], [-3.61, 1.49, 34.36], [-0.85, 5.71, 34.36], [-15.6, 2.66, 32.87], [-1.78, 4.55, 32.83], [-1.12, 2.57, 32.87], [-3.85, 4.65, 32.86]], "largest_force_eV_per_A": 0.054}, "run_times": ["structure search with the learned potential PET-MAD and D3 (264 atoms): 561 s on 16 vCPUs (AMD EPYC).", "r²SCAN+rVV10 potentials and edges of a bulk crystal in our DFT code, 2 runs (6 to 8 atoms): 5 s each on 16 vCPUs (AMD EPYC).", "HSE06 band edges of a bulk crystal in our DFT code, 2 runs (6 to 8 atoms): 9 s each on 16 vCPUs (AMD EPYC).", "r²SCAN+rVV10 relaxation of a slab in our DFT code, 5 runs (120 to 264 atoms): 152 to 1,191 s each on 16 vCPUs (AMD EPYC, Intel Xeon).", "r²SCAN+rVV10 single point of a slab in our DFT code, 5 runs (120 to 264 atoms): 77 to 788 s each on 16 vCPUs (AMD EPYC)."]}